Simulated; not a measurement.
{"series": "Thermal ALD on Mo(321) with O3 and then H2", "what_changes": "the metal's precursor", "about": "These values are gathered from the members' own records, and the series may have further members that aren't given here. A pair of members is compared in the methods that have both. The methods disagree on it if two put it in opposite orders, each by more than any stated margin, and it's otherwise too close to tell if one is within that margin. Signs are counted likewise. A percentage is null where the mean size is within the margin. Agreement between methods doesn't show that they're right.", "quantities": [{"quantity": "the lowest temperature at which the film grows, limited or not, in K", "methods_and_checks": ["Our own mean-field simulations of thermal ALD on one face of the film, every 25 °C from 50 to 650 °C, with rate constants from plane-wave DFT: rev-vdW-DF2's structures and vibrations, and each functional's single points. The model has only the film's own surface and buries free carbon only where a quantity says so, so it can miss the decomposition that ends a real window. It assumes that by-products never return, so that an uphill cycle can run, that a dose of Si or B limits itself, and that just one layer of a compound film can react in a cycle, and mixes freely. It also assumes that H and a co-reactant's own species don't crowd the precursor's, though in DFT's layers they do. Many windows rest on that, so a note gives rev-vdW-DF2's value with shared crowding where it differs. Each cycle has its own list of steps, whose choice can change a carbon-bearing precursor's growth hundreds of times, and decide whether there is any. A full layer can jam, since a step's products need their whole size in it, which can give a false lack of growth. Growth can be very sensitive to those sizes: making one residue 7% smaller cut one cycle's a hundredfold, and giving fragments that differ only in H their own sizes, in place of one, moved some onsets by over 200 K, in several functionals alike. Growth counts as the film's where it's near its composition, the precursor doesn't go on depositing with its residues, and no one foreign solid stays favoured, with over one atom a nm² of its foreign elements on the face, through all the doses (in unlimited growth, the precursor's) of the last cycle, or of most of the last ones where they swing. One usually is after some dose, so a real film may be impure. Growth doesn't count as self-limited where a longer dose of the precursor, or of a co-reactant with Al or Zn, was found to raise the deposit steeply, to several layers. All four functionals put every checked deposition from a halide, a carbonyl or RuO4 too far uphill, by about half of its enthalpy's mean size, so a lack of growth, or etching, may be false even where they agree. This model missed our pass mark against published processes (70% of each outcome right, and temperatures within 50 K, better than guessing their median and 75% in order). So did an earlier version, whose cases guided its changes. It ran at its own doses, on flat faces, and is fitted to no case, but wasn't built blind to any. Growth counted, self-limited or not, at any temperature that the paper tried, unless one foreign solid stayed favoured. The figures are rev-vdW-DF2's. Its new cases are too few for a pass. Of 6 processes that grew the metal, it grew it in 3, but all of those are just old cases with one more dose. In 6 that grew an oxide or a nitride, it grew no metal, but nothing else either. For 7 precursors, its temperatures of decomposition were a mean 219 K from the published ones (42% of the absolute temperature; +162 K with its sign), or 120 K (23%; +40 K) if their carbon can become graphite, against 85 K for guessing their median. Many of the published ones are only upper bounds, and one is disputed. On the old cases, which are no test of the changes, it grew the metal in 19 of the 24 that did (RPBE in 4, and rev-vdW-DF2 in 2 if every adsorbate crowds every other), and wrongly in 3 of the 11 that didn't. It was off by 78 K (16%; +58 K) in 18 lowest reported temperatures of growth, against 47 K for guessing, and by 267 K (50%; +255 K) in 8 of decomposition, or 126 K (24%; +37 K) with graphite, against 86 K. Temperatures outside 50 to 650 °C count as those ends, and without graphite 9 of the 15 precursors didn't decompose below 650 °C. Most of the processes that grew the metal burn the ligands of Ru, Rh or Ir, and none confirms the model's growth from a chloride, or of a silicide or an aluminide. The model also missed our pass mark on published processes for Co, Cu, Ni, Pt, W and four nitrides, with no silicide or aluminide among them. They were listed beforehand, but the model was then changed after runs on closely related cycles, and a few weren't calculated. In rev-vdW-DF2 it grew the metal in 13 of 15 that did (7 if every adsorbate crowds every other, and 4 in RPBE), though two of those were only a Cu precursor's own decomposition. The count stayed at 13 until more of nitrogen's steps were added, which made it 14, but that came after these results had been seen, so the gain is no test. It grew the metal in just 2 of 12 more that had been set aside as poorer tests. It grew a conducting nitride in 2 of 10 that did, and only from 450 °C. Of 28 that gave an oxide, another nitride or nothing, it wrongly grew the conductor in 11 (4 with that crowding), and nothing in 14. With O₂ or O₃ as the only co-reactant, all 12 processes of Co, Cu, Ni and W really gave oxides, but it gave the metal in 7. It was off by a mean 122 K (23% of the absolute temperature; +89 K with its sign) in 11 lowest reported temperatures of growth, most of all on the nitrides, against 79 K for guessing their median. In 11 temperatures of decomposition, many only bounds and none on Cu or Ni, it was off by 264 K (51%; +264 K), or 135 K (26%; +84 K) with graphite, against 66 K. Those figures count as 650 °C the 2 that didn't grow below that, and the 7 that didn't decompose (1 with graphite)."], "members": [{"member": "Mo((CH3)3CN)2(N(CH3)2)2", "note": "None up to 923 K in RPBE. With shared crowding, none. At 375 °C rev-vdW-DF2 favours solid MoC after Mo((CH3)3CN)2(N(CH3)2)2, by 0.27 eV an atom; and MoO2 after O3, by 1.68 eV an atom; and MoO2 after H2, by 0.40 eV an atom. The model keeps such atoms on top, for another dose to remove, so a real film may be less pure, or that solid. In the model all sites are alike, and each fragment and top has the best place that was found, so on this face every site can act as the step's edge, and the terraces have no paths of their own. The precursor's carbon has no sink in the model's main runs, so any that stays shuts the face, and limits the growth by assumption. A lack of deposition by the precursor alone, or a window's upper end, is therefore no sign that it's stable. In the other limit, if its carbon can also become graphite with no barrier, which may be too easy, the precursor alone first goes on depositing at 325 °C in rev-vdW-DF2. MoO3 leaves as fast as its vapour pressure in the model allows at 350 °C in RPBE. That rate is an upper bound, and the pressure can be several powers of ten off, so any etching, onset or end of growth there is unsure. Up to 400 °C the film is etched as MoO3 in only some functionals (350 °C in RPBE), so that may be their error. At 350 °C that gas's vapour pressure is about 1e-16 Pa in rev-vdW-DF2, 1e-20 Pa in r²SCAN+rVV10, 1e-17 Pa in optB88-vdW and 1e-5 Pa in RPBE. Near or below the simulated amounts of C* and O*, DFT's layers rebuild the face or react, so their saturation is unsure, and a real face may go on reacting."}, {"member": "Mo(C6H6)2", "note": "With shared crowding, none. At 375 °C rev-vdW-DF2 favours solid C after Mo(C6H6)2, by 0.42 eV an atom; and MoO2 after O3, by 1.68 eV an atom; and MoO2 after H2, by 0.40 eV an atom. The model keeps such atoms on top, for another dose to remove, so a real film may be less pure, or that solid. In the model all sites are alike, and each fragment and top has the best place that was found, so on this face every site can act as the step's edge, and the terraces have no paths of their own. As the precursor lands, a ligand already lets go of much of its hold on the metal, so its binding includes that, and its first barriers aren't those of the whole molecule. Whether a search finds such a form is partly chance, and can make similar precursors' binding differ by over 2 eV. The precursor's carbon has no sink in the model's main runs, so any that stays shuts the face, and limits the growth by assumption. A lack of deposition by the precursor alone, or a window's upper end, is therefore no sign that it's stable. In the other limit, if its carbon can also become graphite with no barrier, which may be too easy, the precursor alone first goes on depositing at 150 °C in rev-vdW-DF2. MoO3 leaves as fast as its vapour pressure in the model allows at 300 to 350 °C in RPBE. That rate is an upper bound, and the pressure can be several powers of ten off, so any etching, onset or end of growth there is unsure. Near or below the simulated amounts of C* and O*, DFT's layers rebuild the face or react, so their saturation is unsure, and a real face may go on reacting.", "RPBE": 573.0}, {"member": "Mo(CH2CHCH2)Cp(CO)2", "note": "With shared crowding, none. How much of it would form wasn't calculated. At 350 °C rev-vdW-DF2 favours solid C after Mo(CH2CHCH2)Cp(CO)2, by 0.58 eV an atom; and MoO2 after O3, by 1.69 eV an atom; and MoO2 after H2, by 0.41 eV an atom. The model keeps such atoms on top, for another dose to remove, so a real film may be less pure, or that solid. In the model all sites are alike, and each fragment and top has the best place that was found, so on this face every site can act as the step's edge, and the terraces have no paths of their own. As the precursor lands, a ligand already lets go of much of its hold on the metal, so its binding includes that, and its first barriers aren't those of the whole molecule. Whether a search finds such a form is partly chance, and can make similar precursors' binding differ by over 2 eV. The precursor's carbon has no sink in the model's main runs, so any that stays shuts the face, and limits the growth by assumption. A lack of deposition by the precursor alone, or a window's upper end, is therefore no sign that it's stable. In the other limit, if its carbon can also become graphite with no barrier, which may be too easy, the precursor alone first goes on depositing at 150 °C in rev-vdW-DF2. MoO3 leaves as fast as its vapour pressure in the model allows at 300 to 375 °C in RPBE. That rate is an upper bound, and the pressure can be several powers of ten off, so any etching, onset or end of growth there is unsure. At 125 to 150 °C in r²SCAN+rVV10 the cycles don't settle, but swing, and their mean is given. Such swings need the model's uniform layer, and may not be real. Up to 400 °C the film is etched as MoO3 in only some functionals (350 to 400 °C in RPBE), so that may be their error. At 350 °C that gas's vapour pressure is about 1e-16 Pa in rev-vdW-DF2, 1e-20 Pa in r²SCAN+rVV10, 1e-17 Pa in optB88-vdW and 1e-5 Pa in RPBE. Near or below the simulated amounts of C* and O*, DFT's layers rebuild the face or react, so their saturation is unsure, and a real face may go on reacting.", "rev-vdW-DF2": 573.0, "optB88-vdW": 573.0}, {"member": "Mo(CO)6", "note": "None up to 923 K in rev-vdW-DF2, r²SCAN+rVV10 and optB88-vdW. How much of it would form wasn't calculated. In the model all sites are alike, and each fragment and top has the best place that was found, so on this face every site can act as the step's edge, and the terraces have no paths of their own. The precursor's carbon has no sink in the model's main runs, so any that stays shuts the face, and limits the growth by assumption. A lack of deposition by the precursor alone, or a window's upper end, is therefore no sign that it's stable. MoO3 leaves as fast as its vapour pressure in the model allows at 300 to 375 °C in RPBE. That rate is an upper bound, and the pressure can be several powers of ten off, so any etching, onset or end of growth there is unsure. Near or below the simulated amounts of C* and O*, DFT's layers rebuild the face or react, so their saturation is unsure, and a real face may go on reacting."}, {"member": "Mo(N(CH3)2)4", "note": "None up to 923 K in RPBE. With shared crowding, none. How much of it would form wasn't calculated. At 375 °C rev-vdW-DF2 favours solid MoC after Mo(N(CH3)2)4, by 0.31 eV an atom; and MoO2 after O3, by 1.68 eV an atom; and MoO2 after H2, by 0.40 eV an atom. The model keeps such atoms on top, for another dose to remove, so a real film may be less pure, or that solid. In the model all sites are alike, and each fragment and top has the best place that was found, so on this face every site can act as the step's edge, and the terraces have no paths of their own. The precursor's carbon has no sink in the model's main runs, so any that stays shuts the face, and limits the growth by assumption. A lack of deposition by the precursor alone, or a window's upper end, is therefore no sign that it's stable. In the other limit, if its carbon can also become graphite with no barrier, which may be too easy, the precursor alone first goes on depositing at 300 °C in rev-vdW-DF2. MoO3 leaves as fast as its vapour pressure in the model allows at 350 °C in RPBE. That rate is an upper bound, and the pressure can be several powers of ten off, so any etching, onset or end of growth there is unsure. Up to 400 °C the film is etched as MoO3 in only some functionals (350 °C in RPBE), so that may be their error. At 350 °C that gas's vapour pressure is about 1e-16 Pa in rev-vdW-DF2, 1e-20 Pa in r²SCAN+rVV10, 1e-17 Pa in optB88-vdW and 1e-5 Pa in RPBE. Near or below the simulated amounts of C* and O*, DFT's layers rebuild the face or react, so their saturation is unsure, and a real face may go on reacting."}, {"member": "Mo(PhEt)2", "note": "None up to 923 K in optB88-vdW and RPBE. With shared crowding, none. How much of it would form wasn't calculated. At 375 °C rev-vdW-DF2 favours solid MoC after Mo(PhEt)2, by 0.30 eV an atom; and MoO2 after O3, by 1.68 eV an atom; and MoO2 after H2, by 0.40 eV an atom. The model keeps such atoms on top, for another dose to remove, so a real film may be less pure, or that solid. In the model all sites are alike, and each fragment and top has the best place that was found, so on this face every site can act as the step's edge, and the terraces have no paths of their own. As the precursor lands, a ligand already lets go of much of its hold on the metal, so its binding includes that, and its first barriers aren't those of the whole molecule. Whether a search finds such a form is partly chance, and can make similar precursors' binding differ by over 2 eV. The precursor's carbon has no sink in the model's main runs, so any that stays shuts the face, and limits the growth by assumption. A lack of deposition by the precursor alone, or a window's upper end, is therefore no sign that it's stable. MoO3 leaves as fast as its vapour pressure in the model allows at 300 to 375 °C in RPBE. That rate is an upper bound, and the pressure can be several powers of ten off, so any etching, onset or end of growth there is unsure. Near or below the simulated amounts of C* and O*, DFT's layers rebuild the face or react, so their saturation is unsure, and a real face may go on reacting."}, {"member": "MoCp(CO)2(NO)", "note": "With shared crowding, 698 K. How much of it would form wasn't calculated. At 350 °C rev-vdW-DF2 favours solid C after MoCp(CO)2(NO), by 0.80 eV an atom; and MoO2 after O3, by 1.69 eV an atom; and MoO2 after H2, by 0.41 eV an atom. The model keeps such atoms on top, for another dose to remove, so a real film may be less pure, or that solid. In the model all sites are alike, and each fragment and top has the best place that was found, so on this face every site can act as the step's edge, and the terraces have no paths of their own. The precursor's carbon has no sink in the model's main runs, so any that stays shuts the face, and limits the growth by assumption. A lack of deposition by the precursor alone, or a window's upper end, is therefore no sign that it's stable. In the other limit, if its carbon can also become graphite with no barrier, which may be too easy, the precursor alone first goes on depositing at 525 °C in rev-vdW-DF2. MoO3 leaves as fast as its vapour pressure in the model allows at 325 to 375 °C in RPBE. That rate is an upper bound, and the pressure can be several powers of ten off, so any etching, onset or end of growth there is unsure. Such swings need the model's uniform layer, and may not be real. Up to 400 °C the film is etched as MoO3 in only some functionals (350 °C in RPBE), so that may be their error. At 350 °C that gas's vapour pressure is about 1e-16 Pa in rev-vdW-DF2, 1e-20 Pa in r²SCAN+rVV10, 1e-17 Pa in optB88-vdW and 1e-5 Pa in RPBE. Near or below the simulated amounts of C*, N* and O*, DFT's layers rebuild the face or react, so their saturation is unsure, and a real face may go on reacting.", "rev-vdW-DF2": 573.0}, {"member": "MoH2Cp2", "note": "With shared crowding, none. How much of it would form wasn't calculated. At 350 °C rev-vdW-DF2 favours solid C after MoH2Cp2, by 0.66 eV an atom; and MoO2 after O3, by 1.69 eV an atom; and MoO2 after H2, by 0.41 eV an atom. The model keeps such atoms on top, for another dose to remove, so a real film may be less pure, or that solid. In the model all sites are alike, and each fragment and top has the best place that was found, so on this face every site can act as the step's edge, and the terraces have no paths of their own. As the precursor lands, a ligand already lets go of much of its hold on the metal, so its binding includes that, and its first barriers aren't those of the whole molecule. Whether a search finds such a form is partly chance, and can make similar precursors' binding differ by over 2 eV. The precursor's carbon has no sink in the model's main runs, so any that stays shuts the face, and limits the growth by assumption. A lack of deposition by the precursor alone, or a window's upper end, is therefore no sign that it's stable. In the other limit, if its carbon can also become graphite with no barrier, which may be too easy, the precursor alone first goes on depositing at 150 °C in rev-vdW-DF2. MoO3 leaves as fast as its vapour pressure in the model allows at 300 to 375 °C in RPBE. That rate is an upper bound, and the pressure can be several powers of ten off, so any etching, onset or end of growth there is unsure. Such swings need the model's uniform layer, and may not be real. Up to 400 °C the film is etched as MoO3 in only some functionals (350 to 400 °C in RPBE), so that may be their error. At 350 °C that gas's vapour pressure is about 1e-16 Pa in rev-vdW-DF2, 1e-20 Pa in r²SCAN+rVV10, 1e-17 Pa in optB88-vdW and 1e-5 Pa in RPBE. Near or below the simulated amounts of O*, DFT's layers rebuild the face or react, so their saturation is unsure, and a real face may go on reacting.", "rev-vdW-DF2": 548.0, "optB88-vdW": 573.0, "RPBE": 548.0}, {"member": "MoO2(acac)2", "note": "None up to 923 K in optB88-vdW and RPBE. With shared crowding, none. At 650 °C rev-vdW-DF2 favours solid C after MoO2(acac)2, by 0.53 eV an atom; and MoO2 after O3, by 1.49 eV an atom. The model keeps such atoms on top, for another dose to remove, so a real film may be less pure, or that solid. In the model all sites are alike, and each fragment and top has the best place that was found, so on this face every site can act as the step's edge, and the terraces have no paths of their own. As the precursor lands, a ligand already lets go of much of its hold on the metal, so its binding includes that, and its first barriers aren't those of the whole molecule. Whether a search finds such a form is partly chance, and can make similar precursors' binding differ by over 2 eV. The precursor's carbon has no sink in the model's main runs, so any that stays shuts the face, and limits the growth by assumption. A lack of deposition by the precursor alone, or a window's upper end, is therefore no sign that it's stable. In the other limit, if its carbon can also become graphite with no barrier, which may be too easy, the precursor alone first goes on depositing at 500 °C in rev-vdW-DF2. Near or below the simulated amounts of C* and O*, DFT's layers rebuild the face or react, so their saturation is unsure, and a real face may go on reacting.", "rev-vdW-DF2": 923.0, "r²SCAN+rVV10": 923.0}]}, {"quantity": "the lowest temperature at which the precursor by itself goes on depositing its metal, or a carbide, nitride, oxide or phosphide of it, in K", "methods_and_checks": ["Our own mean-field simulations of thermal ALD on one face of the film, every 25 °C from 50 to 650 °C, with rate constants from plane-wave DFT: rev-vdW-DF2's structures and vibrations, and each functional's single points. The model has only the film's own surface and buries free carbon only where a quantity says so, so it can miss the decomposition that ends a real window. It assumes that by-products never return, so that an uphill cycle can run, that a dose of Si or B limits itself, and that just one layer of a compound film can react in a cycle, and mixes freely. It also assumes that H and a co-reactant's own species don't crowd the precursor's, though in DFT's layers they do. Many windows rest on that, so a note gives rev-vdW-DF2's value with shared crowding where it differs. Each cycle has its own list of steps, whose choice can change a carbon-bearing precursor's growth hundreds of times, and decide whether there is any. A full layer can jam, since a step's products need their whole size in it, which can give a false lack of growth. Growth can be very sensitive to those sizes: making one residue 7% smaller cut one cycle's a hundredfold, and giving fragments that differ only in H their own sizes, in place of one, moved some onsets by over 200 K, in several functionals alike. Growth counts as the film's where it's near its composition, the precursor doesn't go on depositing with its residues, and no one foreign solid stays favoured, with over one atom a nm² of its foreign elements on the face, through all the doses (in unlimited growth, the precursor's) of the last cycle, or of most of the last ones where they swing. One usually is after some dose, so a real film may be impure. Growth doesn't count as self-limited where a longer dose of the precursor, or of a co-reactant with Al or Zn, was found to raise the deposit steeply, to several layers. All four functionals put every checked deposition from a halide, a carbonyl or RuO4 too far uphill, by about half of its enthalpy's mean size, so a lack of growth, or etching, may be false even where they agree. This model missed our pass mark against published processes (70% of each outcome right, and temperatures within 50 K, better than guessing their median and 75% in order). So did an earlier version, whose cases guided its changes. It ran at its own doses, on flat faces, and is fitted to no case, but wasn't built blind to any. Growth counted, self-limited or not, at any temperature that the paper tried, unless one foreign solid stayed favoured. The figures are rev-vdW-DF2's. Its new cases are too few for a pass. Of 6 processes that grew the metal, it grew it in 3, but all of those are just old cases with one more dose. In 6 that grew an oxide or a nitride, it grew no metal, but nothing else either. For 7 precursors, its temperatures of decomposition were a mean 219 K from the published ones (42% of the absolute temperature; +162 K with its sign), or 120 K (23%; +40 K) if their carbon can become graphite, against 85 K for guessing their median. Many of the published ones are only upper bounds, and one is disputed. On the old cases, which are no test of the changes, it grew the metal in 19 of the 24 that did (RPBE in 4, and rev-vdW-DF2 in 2 if every adsorbate crowds every other), and wrongly in 3 of the 11 that didn't. It was off by 78 K (16%; +58 K) in 18 lowest reported temperatures of growth, against 47 K for guessing, and by 267 K (50%; +255 K) in 8 of decomposition, or 126 K (24%; +37 K) with graphite, against 86 K. Temperatures outside 50 to 650 °C count as those ends, and without graphite 9 of the 15 precursors didn't decompose below 650 °C. Most of the processes that grew the metal burn the ligands of Ru, Rh or Ir, and none confirms the model's growth from a chloride, or of a silicide or an aluminide. The model also missed our pass mark on published processes for Co, Cu, Ni, Pt, W and four nitrides, with no silicide or aluminide among them. They were listed beforehand, but the model was then changed after runs on closely related cycles, and a few weren't calculated. In rev-vdW-DF2 it grew the metal in 13 of 15 that did (7 if every adsorbate crowds every other, and 4 in RPBE), though two of those were only a Cu precursor's own decomposition. The count stayed at 13 until more of nitrogen's steps were added, which made it 14, but that came after these results had been seen, so the gain is no test. It grew the metal in just 2 of 12 more that had been set aside as poorer tests. It grew a conducting nitride in 2 of 10 that did, and only from 450 °C. Of 28 that gave an oxide, another nitride or nothing, it wrongly grew the conductor in 11 (4 with that crowding), and nothing in 14. With O₂ or O₃ as the only co-reactant, all 12 processes of Co, Cu, Ni and W really gave oxides, but it gave the metal in 7. It was off by a mean 122 K (23% of the absolute temperature; +89 K with its sign) in 11 lowest reported temperatures of growth, most of all on the nitrides, against 79 K for guessing their median. In 11 temperatures of decomposition, many only bounds and none on Cu or Ni, it was off by 264 K (51%; +264 K), or 135 K (26%; +84 K) with graphite, against 66 K. Those figures count as 650 °C the 2 that didn't grow below that, and the 7 that didn't decompose (1 with graphite)."], "members": [{"member": "Mo((CH3)3CN)2(N(CH3)2)2", "note": "No temperature can be given in rev-vdW-DF2, r²SCAN+rVV10, optB88-vdW and RPBE. In the model all sites are alike, and each fragment and top has the best place that was found, so on this face every site can act as the step's edge, and the terraces have no paths of their own. The precursor's carbon has no sink in the model's main runs, so any that stays shuts the face, and limits the growth by assumption. A lack of deposition by the precursor alone, or a window's upper end, is therefore no sign that it's stable. In the other limit, if its carbon can also become graphite with no barrier, which may be too easy, the precursor alone first goes on depositing at 325 °C in rev-vdW-DF2. Near or below the simulated amounts of C*, DFT's layers rebuild the face or react, so their saturation is unsure, and a real face may go on reacting."}, {"member": "Mo(C6H6)2", "note": "No temperature can be given in rev-vdW-DF2 and r²SCAN+rVV10. In the model all sites are alike, and each fragment and top has the best place that was found, so on this face every site can act as the step's edge, and the terraces have no paths of their own. As the precursor lands, a ligand already lets go of much of its hold on the metal, so its binding includes that, and its first barriers aren't those of the whole molecule. Whether a search finds such a form is partly chance, and can make similar precursors' binding differ by over 2 eV. The precursor's carbon has no sink in the model's main runs, so any that stays shuts the face, and limits the growth by assumption. A lack of deposition by the precursor alone, or a window's upper end, is therefore no sign that it's stable. In the other limit, if its carbon can also become graphite with no barrier, which may be too easy, the precursor alone first goes on depositing at 150 °C in rev-vdW-DF2. Near or below the simulated amounts of C*, DFT's layers rebuild the face or react, so their saturation is unsure, and a real face may go on reacting."}, {"member": "Mo(CH2CHCH2)Cp(CO)2", "note": "No temperature can be given in rev-vdW-DF2, r²SCAN+rVV10, optB88-vdW and RPBE. In the model all sites are alike, and each fragment and top has the best place that was found, so on this face every site can act as the step's edge, and the terraces have no paths of their own. As the precursor lands, a ligand already lets go of much of its hold on the metal, so its binding includes that, and its first barriers aren't those of the whole molecule. Whether a search finds such a form is partly chance, and can make similar precursors' binding differ by over 2 eV. The precursor's carbon has no sink in the model's main runs, so any that stays shuts the face, and limits the growth by assumption. A lack of deposition by the precursor alone, or a window's upper end, is therefore no sign that it's stable. In the other limit, if its carbon can also become graphite with no barrier, which may be too easy, the precursor alone first goes on depositing at 150 °C in rev-vdW-DF2. Near or below the simulated amounts of C* and O*, DFT's layers rebuild the face or react, so their saturation is unsure, and a real face may go on reacting."}, {"member": "Mo(CO)6", "note": "Perhaps lower in RPBE. In the model all sites are alike, and each fragment and top has the best place that was found, so on this face every site can act as the step's edge, and the terraces have no paths of their own. The precursor's carbon has no sink in the model's main runs, so any that stays shuts the face, and limits the growth by assumption. A lack of deposition by the precursor alone, or a window's upper end, is therefore no sign that it's stable. Near or below the simulated amounts of C* and O*, DFT's layers rebuild the face or react, so their saturation is unsure, and a real face may go on reacting."}, {"member": "Mo(N(CH3)2)4", "note": "No temperature can be given in rev-vdW-DF2, r²SCAN+rVV10, optB88-vdW and RPBE. In the model all sites are alike, and each fragment and top has the best place that was found, so on this face every site can act as the step's edge, and the terraces have no paths of their own. The precursor's carbon has no sink in the model's main runs, so any that stays shuts the face, and limits the growth by assumption. A lack of deposition by the precursor alone, or a window's upper end, is therefore no sign that it's stable. In the other limit, if its carbon can also become graphite with no barrier, which may be too easy, the precursor alone first goes on depositing at 300 °C in rev-vdW-DF2. Near or below the simulated amounts of C*, DFT's layers rebuild the face or react, so their saturation is unsure, and a real face may go on reacting."}, {"member": "Mo(PhEt)2", "note": "No temperature can be given in rev-vdW-DF2 and r²SCAN+rVV10. Perhaps lower in RPBE. In the model all sites are alike, and each fragment and top has the best place that was found, so on this face every site can act as the step's edge, and the terraces have no paths of their own. As the precursor lands, a ligand already lets go of much of its hold on the metal, so its binding includes that, and its first barriers aren't those of the whole molecule. Whether a search finds such a form is partly chance, and can make similar precursors' binding differ by over 2 eV. The precursor's carbon has no sink in the model's main runs, so any that stays shuts the face, and limits the growth by assumption. A lack of deposition by the precursor alone, or a window's upper end, is therefore no sign that it's stable. Near or below the simulated amounts of C*, DFT's layers rebuild the face or react, so their saturation is unsure, and a real face may go on reacting."}, {"member": "MoCp(CO)2(NO)", "note": "No temperature can be given in rev-vdW-DF2, r²SCAN+rVV10, optB88-vdW and RPBE. In the model all sites are alike, and each fragment and top has the best place that was found, so on this face every site can act as the step's edge, and the terraces have no paths of their own. The precursor's carbon has no sink in the model's main runs, so any that stays shuts the face, and limits the growth by assumption. A lack of deposition by the precursor alone, or a window's upper end, is therefore no sign that it's stable. In the other limit, if its carbon can also become graphite with no barrier, which may be too easy, the precursor alone first goes on depositing at 525 °C in rev-vdW-DF2. Near or below the simulated amounts of C*, N* and O*, DFT's layers rebuild the face or react, so their saturation is unsure, and a real face may go on reacting."}, {"member": "MoH2Cp2", "note": "No temperature can be given in rev-vdW-DF2, r²SCAN+rVV10, optB88-vdW and RPBE. In the model all sites are alike, and each fragment and top has the best place that was found, so on this face every site can act as the step's edge, and the terraces have no paths of their own. As the precursor lands, a ligand already lets go of much of its hold on the metal, so its binding includes that, and its first barriers aren't those of the whole molecule. Whether a search finds such a form is partly chance, and can make similar precursors' binding differ by over 2 eV. The precursor's carbon has no sink in the model's main runs, so any that stays shuts the face, and limits the growth by assumption. A lack of deposition by the precursor alone, or a window's upper end, is therefore no sign that it's stable. In the other limit, if its carbon can also become graphite with no barrier, which may be too easy, the precursor alone first goes on depositing at 150 °C in rev-vdW-DF2."}, {"member": "MoO2(acac)2", "note": "No temperature can be given in rev-vdW-DF2, r²SCAN+rVV10, optB88-vdW and RPBE. In the model all sites are alike, and each fragment and top has the best place that was found, so on this face every site can act as the step's edge, and the terraces have no paths of their own. As the precursor lands, a ligand already lets go of much of its hold on the metal, so its binding includes that, and its first barriers aren't those of the whole molecule. Whether a search finds such a form is partly chance, and can make similar precursors' binding differ by over 2 eV. The precursor's carbon has no sink in the model's main runs, so any that stays shuts the face, and limits the growth by assumption. A lack of deposition by the precursor alone, or a window's upper end, is therefore no sign that it's stable. In the other limit, if its carbon can also become graphite with no barrier, which may be too easy, the precursor alone first goes on depositing at 500 °C in rev-vdW-DF2. Near or below the simulated amounts of C* and O*, DFT's layers rebuild the face or react, so their saturation is unsure, and a real face may go on reacting."}]}, {"quantity": "the lowest temperature at which one dose of the precursor by itself leaves a C atom a nm² in broken ligands, in K", "methods_and_checks": ["Our own mean-field simulations of thermal ALD on one face of the film, every 25 °C from 50 to 650 °C, with rate constants from plane-wave DFT: rev-vdW-DF2's structures and vibrations, and each functional's single points. The model has only the film's own surface and buries free carbon only where a quantity says so, so it can miss the decomposition that ends a real window. It assumes that by-products never return, so that an uphill cycle can run, that a dose of Si or B limits itself, and that just one layer of a compound film can react in a cycle, and mixes freely. It also assumes that H and a co-reactant's own species don't crowd the precursor's, though in DFT's layers they do. Many windows rest on that, so a note gives rev-vdW-DF2's value with shared crowding where it differs. Each cycle has its own list of steps, whose choice can change a carbon-bearing precursor's growth hundreds of times, and decide whether there is any. A full layer can jam, since a step's products need their whole size in it, which can give a false lack of growth. Growth can be very sensitive to those sizes: making one residue 7% smaller cut one cycle's a hundredfold, and giving fragments that differ only in H their own sizes, in place of one, moved some onsets by over 200 K, in several functionals alike. Growth counts as the film's where it's near its composition, the precursor doesn't go on depositing with its residues, and no one foreign solid stays favoured, with over one atom a nm² of its foreign elements on the face, through all the doses (in unlimited growth, the precursor's) of the last cycle, or of most of the last ones where they swing. One usually is after some dose, so a real film may be impure. Growth doesn't count as self-limited where a longer dose of the precursor, or of a co-reactant with Al or Zn, was found to raise the deposit steeply, to several layers. All four functionals put every checked deposition from a halide, a carbonyl or RuO4 too far uphill, by about half of its enthalpy's mean size, so a lack of growth, or etching, may be false even where they agree. This model missed our pass mark against published processes (70% of each outcome right, and temperatures within 50 K, better than guessing their median and 75% in order). So did an earlier version, whose cases guided its changes. It ran at its own doses, on flat faces, and is fitted to no case, but wasn't built blind to any. Growth counted, self-limited or not, at any temperature that the paper tried, unless one foreign solid stayed favoured. The figures are rev-vdW-DF2's. Its new cases are too few for a pass. Of 6 processes that grew the metal, it grew it in 3, but all of those are just old cases with one more dose. In 6 that grew an oxide or a nitride, it grew no metal, but nothing else either. For 7 precursors, its temperatures of decomposition were a mean 219 K from the published ones (42% of the absolute temperature; +162 K with its sign), or 120 K (23%; +40 K) if their carbon can become graphite, against 85 K for guessing their median. Many of the published ones are only upper bounds, and one is disputed. On the old cases, which are no test of the changes, it grew the metal in 19 of the 24 that did (RPBE in 4, and rev-vdW-DF2 in 2 if every adsorbate crowds every other), and wrongly in 3 of the 11 that didn't. It was off by 78 K (16%; +58 K) in 18 lowest reported temperatures of growth, against 47 K for guessing, and by 267 K (50%; +255 K) in 8 of decomposition, or 126 K (24%; +37 K) with graphite, against 86 K. Temperatures outside 50 to 650 °C count as those ends, and without graphite 9 of the 15 precursors didn't decompose below 650 °C. Most of the processes that grew the metal burn the ligands of Ru, Rh or Ir, and none confirms the model's growth from a chloride, or of a silicide or an aluminide. The model also missed our pass mark on published processes for Co, Cu, Ni, Pt, W and four nitrides, with no silicide or aluminide among them. They were listed beforehand, but the model was then changed after runs on closely related cycles, and a few weren't calculated. In rev-vdW-DF2 it grew the metal in 13 of 15 that did (7 if every adsorbate crowds every other, and 4 in RPBE), though two of those were only a Cu precursor's own decomposition. The count stayed at 13 until more of nitrogen's steps were added, which made it 14, but that came after these results had been seen, so the gain is no test. It grew the metal in just 2 of 12 more that had been set aside as poorer tests. It grew a conducting nitride in 2 of 10 that did, and only from 450 °C. Of 28 that gave an oxide, another nitride or nothing, it wrongly grew the conductor in 11 (4 with that crowding), and nothing in 14. With O₂ or O₃ as the only co-reactant, all 12 processes of Co, Cu, Ni and W really gave oxides, but it gave the metal in 7. It was off by a mean 122 K (23% of the absolute temperature; +89 K with its sign) in 11 lowest reported temperatures of growth, most of all on the nitrides, against 79 K for guessing their median. In 11 temperatures of decomposition, many only bounds and none on Cu or Ni, it was off by 264 K (51%; +264 K), or 135 K (26%; +84 K) with graphite, against 66 K. Those figures count as 650 °C the 2 that didn't grow below that, and the 7 that didn't decompose (1 with graphite)."], "members": [{"member": "Mo((CH3)3CN)2(N(CH3)2)2", "note": "Perhaps lower in rev-vdW-DF2, r²SCAN+rVV10, optB88-vdW and RPBE. In the model all sites are alike, and each fragment and top has the best place that was found, so on this face every site can act as the step's edge, and the terraces have no paths of their own. The precursor's carbon has no sink in the model's main runs, so any that stays shuts the face, and limits the growth by assumption. A lack of deposition by the precursor alone, or a window's upper end, is therefore no sign that it's stable. In the other limit, if its carbon can also become graphite with no barrier, which may be too easy, the precursor alone first goes on depositing at 325 °C in rev-vdW-DF2. Near or below the simulated amounts of C*, DFT's layers rebuild the face or react, so their saturation is unsure, and a real face may go on reacting."}, {"member": "Mo(C6H6)2", "note": "Perhaps lower in rev-vdW-DF2, r²SCAN+rVV10, optB88-vdW and RPBE. In the model all sites are alike, and each fragment and top has the best place that was found, so on this face every site can act as the step's edge, and the terraces have no paths of their own. As the precursor lands, a ligand already lets go of much of its hold on the metal, so its binding includes that, and its first barriers aren't those of the whole molecule. Whether a search finds such a form is partly chance, and can make similar precursors' binding differ by over 2 eV. The precursor's carbon has no sink in the model's main runs, so any that stays shuts the face, and limits the growth by assumption. A lack of deposition by the precursor alone, or a window's upper end, is therefore no sign that it's stable. In the other limit, if its carbon can also become graphite with no barrier, which may be too easy, the precursor alone first goes on depositing at 150 °C in rev-vdW-DF2. Near or below the simulated amounts of C*, DFT's layers rebuild the face or react, so their saturation is unsure, and a real face may go on reacting."}, {"member": "Mo(CH2CHCH2)Cp(CO)2", "note": "Perhaps lower in rev-vdW-DF2, r²SCAN+rVV10, optB88-vdW and RPBE. In the model all sites are alike, and each fragment and top has the best place that was found, so on this face every site can act as the step's edge, and the terraces have no paths of their own. As the precursor lands, a ligand already lets go of much of its hold on the metal, so its binding includes that, and its first barriers aren't those of the whole molecule. Whether a search finds such a form is partly chance, and can make similar precursors' binding differ by over 2 eV. The precursor's carbon has no sink in the model's main runs, so any that stays shuts the face, and limits the growth by assumption. A lack of deposition by the precursor alone, or a window's upper end, is therefore no sign that it's stable. In the other limit, if its carbon can also become graphite with no barrier, which may be too easy, the precursor alone first goes on depositing at 150 °C in rev-vdW-DF2. Near or below the simulated amounts of C* and O*, DFT's layers rebuild the face or react, so their saturation is unsure, and a real face may go on reacting."}, {"member": "Mo(CO)6", "note": "Perhaps lower in RPBE. In the model all sites are alike, and each fragment and top has the best place that was found, so on this face every site can act as the step's edge, and the terraces have no paths of their own. The precursor's carbon has no sink in the model's main runs, so any that stays shuts the face, and limits the growth by assumption. A lack of deposition by the precursor alone, or a window's upper end, is therefore no sign that it's stable. Near or below the simulated amounts of C* and O*, DFT's layers rebuild the face or react, so their saturation is unsure, and a real face may go on reacting.", "rev-vdW-DF2": 348.0, "optB88-vdW": 348.0}, {"member": "Mo(N(CH3)2)4", "note": "Perhaps lower in rev-vdW-DF2, r²SCAN+rVV10, optB88-vdW and RPBE. In the model all sites are alike, and each fragment and top has the best place that was found, so on this face every site can act as the step's edge, and the terraces have no paths of their own. The precursor's carbon has no sink in the model's main runs, so any that stays shuts the face, and limits the growth by assumption. A lack of deposition by the precursor alone, or a window's upper end, is therefore no sign that it's stable. In the other limit, if its carbon can also become graphite with no barrier, which may be too easy, the precursor alone first goes on depositing at 300 °C in rev-vdW-DF2. Near or below the simulated amounts of C*, DFT's layers rebuild the face or react, so their saturation is unsure, and a real face may go on reacting."}, {"member": "Mo(PhEt)2", "note": "Perhaps lower in RPBE. In the model all sites are alike, and each fragment and top has the best place that was found, so on this face every site can act as the step's edge, and the terraces have no paths of their own. As the precursor lands, a ligand already lets go of much of its hold on the metal, so its binding includes that, and its first barriers aren't those of the whole molecule. Whether a search finds such a form is partly chance, and can make similar precursors' binding differ by over 2 eV. The precursor's carbon has no sink in the model's main runs, so any that stays shuts the face, and limits the growth by assumption. A lack of deposition by the precursor alone, or a window's upper end, is therefore no sign that it's stable. Near or below the simulated amounts of C*, DFT's layers rebuild the face or react, so their saturation is unsure, and a real face may go on reacting."}, {"member": "MoCp(CO)2(NO)", "note": "Perhaps lower in rev-vdW-DF2, r²SCAN+rVV10 and optB88-vdW. In the model all sites are alike, and each fragment and top has the best place that was found, so on this face every site can act as the step's edge, and the terraces have no paths of their own. The precursor's carbon has no sink in the model's main runs, so any that stays shuts the face, and limits the growth by assumption. A lack of deposition by the precursor alone, or a window's upper end, is therefore no sign that it's stable. In the other limit, if its carbon can also become graphite with no barrier, which may be too easy, the precursor alone first goes on depositing at 525 °C in rev-vdW-DF2. Near or below the simulated amounts of C*, N* and O*, DFT's layers rebuild the face or react, so their saturation is unsure, and a real face may go on reacting."}, {"member": "MoH2Cp2", "note": "Perhaps lower in rev-vdW-DF2, r²SCAN+rVV10, optB88-vdW and RPBE. In the model all sites are alike, and each fragment and top has the best place that was found, so on this face every site can act as the step's edge, and the terraces have no paths of their own. As the precursor lands, a ligand already lets go of much of its hold on the metal, so its binding includes that, and its first barriers aren't those of the whole molecule. Whether a search finds such a form is partly chance, and can make similar precursors' binding differ by over 2 eV. The precursor's carbon has no sink in the model's main runs, so any that stays shuts the face, and limits the growth by assumption. A lack of deposition by the precursor alone, or a window's upper end, is therefore no sign that it's stable. In the other limit, if its carbon can also become graphite with no barrier, which may be too easy, the precursor alone first goes on depositing at 150 °C in rev-vdW-DF2."}, {"member": "MoO2(acac)2", "note": "Perhaps lower in rev-vdW-DF2, r²SCAN+rVV10, optB88-vdW and RPBE. In the model all sites are alike, and each fragment and top has the best place that was found, so on this face every site can act as the step's edge, and the terraces have no paths of their own. As the precursor lands, a ligand already lets go of much of its hold on the metal, so its binding includes that, and its first barriers aren't those of the whole molecule. Whether a search finds such a form is partly chance, and can make similar precursors' binding differ by over 2 eV. The precursor's carbon has no sink in the model's main runs, so any that stays shuts the face, and limits the growth by assumption. A lack of deposition by the precursor alone, or a window's upper end, is therefore no sign that it's stable. In the other limit, if its carbon can also become graphite with no barrier, which may be too easy, the precursor alone first goes on depositing at 500 °C in rev-vdW-DF2. Near or below the simulated amounts of C* and O*, DFT's layers rebuild the face or react, so their saturation is unsure, and a real face may go on reacting."}]}, {"quantity": "the lowest temperature at which the precursor by itself goes on depositing if its carbon can also become graphite with no barrier, in K", "methods_and_checks": ["Our own mean-field simulations of thermal ALD on one face of the film, every 25 °C from 50 to 650 °C, with rate constants from plane-wave DFT: rev-vdW-DF2's structures and vibrations, and each functional's single points. The model has only the film's own surface and buries free carbon only where a quantity says so, so it can miss the decomposition that ends a real window. It assumes that by-products never return, so that an uphill cycle can run, that a dose of Si or B limits itself, and that just one layer of a compound film can react in a cycle, and mixes freely. It also assumes that H and a co-reactant's own species don't crowd the precursor's, though in DFT's layers they do. Many windows rest on that, so a note gives rev-vdW-DF2's value with shared crowding where it differs. Each cycle has its own list of steps, whose choice can change a carbon-bearing precursor's growth hundreds of times, and decide whether there is any. A full layer can jam, since a step's products need their whole size in it, which can give a false lack of growth. Growth can be very sensitive to those sizes: making one residue 7% smaller cut one cycle's a hundredfold, and giving fragments that differ only in H their own sizes, in place of one, moved some onsets by over 200 K, in several functionals alike. Growth counts as the film's where it's near its composition, the precursor doesn't go on depositing with its residues, and no one foreign solid stays favoured, with over one atom a nm² of its foreign elements on the face, through all the doses (in unlimited growth, the precursor's) of the last cycle, or of most of the last ones where they swing. One usually is after some dose, so a real film may be impure. Growth doesn't count as self-limited where a longer dose of the precursor, or of a co-reactant with Al or Zn, was found to raise the deposit steeply, to several layers. All four functionals put every checked deposition from a halide, a carbonyl or RuO4 too far uphill, by about half of its enthalpy's mean size, so a lack of growth, or etching, may be false even where they agree. This model missed our pass mark against published processes (70% of each outcome right, and temperatures within 50 K, better than guessing their median and 75% in order). So did an earlier version, whose cases guided its changes. It ran at its own doses, on flat faces, and is fitted to no case, but wasn't built blind to any. Growth counted, self-limited or not, at any temperature that the paper tried, unless one foreign solid stayed favoured. The figures are rev-vdW-DF2's. Its new cases are too few for a pass. Of 6 processes that grew the metal, it grew it in 3, but all of those are just old cases with one more dose. In 6 that grew an oxide or a nitride, it grew no metal, but nothing else either. For 7 precursors, its temperatures of decomposition were a mean 219 K from the published ones (42% of the absolute temperature; +162 K with its sign), or 120 K (23%; +40 K) if their carbon can become graphite, against 85 K for guessing their median. Many of the published ones are only upper bounds, and one is disputed. On the old cases, which are no test of the changes, it grew the metal in 19 of the 24 that did (RPBE in 4, and rev-vdW-DF2 in 2 if every adsorbate crowds every other), and wrongly in 3 of the 11 that didn't. It was off by 78 K (16%; +58 K) in 18 lowest reported temperatures of growth, against 47 K for guessing, and by 267 K (50%; +255 K) in 8 of decomposition, or 126 K (24%; +37 K) with graphite, against 86 K. Temperatures outside 50 to 650 °C count as those ends, and without graphite 9 of the 15 precursors didn't decompose below 650 °C. Most of the processes that grew the metal burn the ligands of Ru, Rh or Ir, and none confirms the model's growth from a chloride, or of a silicide or an aluminide. The model also missed our pass mark on published processes for Co, Cu, Ni, Pt, W and four nitrides, with no silicide or aluminide among them. They were listed beforehand, but the model was then changed after runs on closely related cycles, and a few weren't calculated. In rev-vdW-DF2 it grew the metal in 13 of 15 that did (7 if every adsorbate crowds every other, and 4 in RPBE), though two of those were only a Cu precursor's own decomposition. The count stayed at 13 until more of nitrogen's steps were added, which made it 14, but that came after these results had been seen, so the gain is no test. It grew the metal in just 2 of 12 more that had been set aside as poorer tests. It grew a conducting nitride in 2 of 10 that did, and only from 450 °C. Of 28 that gave an oxide, another nitride or nothing, it wrongly grew the conductor in 11 (4 with that crowding), and nothing in 14. With O₂ or O₃ as the only co-reactant, all 12 processes of Co, Cu, Ni and W really gave oxides, but it gave the metal in 7. It was off by a mean 122 K (23% of the absolute temperature; +89 K with its sign) in 11 lowest reported temperatures of growth, most of all on the nitrides, against 79 K for guessing their median. In 11 temperatures of decomposition, many only bounds and none on Cu or Ni, it was off by 264 K (51%; +264 K), or 135 K (26%; +84 K) with graphite, against 66 K. Those figures count as 650 °C the 2 that didn't grow below that, and the 7 that didn't decompose (1 with graphite)."], "members": [{"member": "Mo((CH3)3CN)2(N(CH3)2)2", "note": "No temperature can be given in RPBE. With shared crowding, 573 K. In the model all sites are alike, and each fragment and top has the best place that was found, so on this face every site can act as the step's edge, and the terraces have no paths of their own. The precursor's carbon has no sink in the model's main runs, so any that stays shuts the face, and limits the growth by assumption. A lack of deposition by the precursor alone, or a window's upper end, is therefore no sign that it's stable. In the other limit, if its carbon can also become graphite with no barrier, which may be too easy, the precursor alone first goes on depositing at 325 °C in rev-vdW-DF2. Near or below the simulated amounts of C*, DFT's layers rebuild the face or react, so their saturation is unsure, and a real face may go on reacting."}, {"member": "Mo(C6H6)2", "note": "In the model all sites are alike, and each fragment and top has the best place that was found, so on this face every site can act as the step's edge, and the terraces have no paths of their own. As the precursor lands, a ligand already lets go of much of its hold on the metal, so its binding includes that, and its first barriers aren't those of the whole molecule. Whether a search finds such a form is partly chance, and can make similar precursors' binding differ by over 2 eV. The precursor's carbon has no sink in the model's main runs, so any that stays shuts the face, and limits the growth by assumption. A lack of deposition by the precursor alone, or a window's upper end, is therefore no sign that it's stable. In the other limit, if its carbon can also become graphite with no barrier, which may be too easy, the precursor alone first goes on depositing at 150 °C in rev-vdW-DF2. Near or below the simulated amounts of C*, DFT's layers rebuild the face or react, so their saturation is unsure, and a real face may go on reacting.", "r²SCAN+rVV10": 473.0}, {"member": "Mo(CH2CHCH2)Cp(CO)2", "note": "In the model all sites are alike, and each fragment and top has the best place that was found, so on this face every site can act as the step's edge, and the terraces have no paths of their own. As the precursor lands, a ligand already lets go of much of its hold on the metal, so its binding includes that, and its first barriers aren't those of the whole molecule. Whether a search finds such a form is partly chance, and can make similar precursors' binding differ by over 2 eV. The precursor's carbon has no sink in the model's main runs, so any that stays shuts the face, and limits the growth by assumption. A lack of deposition by the precursor alone, or a window's upper end, is therefore no sign that it's stable. In the other limit, if its carbon can also become graphite with no barrier, which may be too easy, the precursor alone first goes on depositing at 150 °C in rev-vdW-DF2. Near or below the simulated amounts of C* and O*, DFT's layers rebuild the face or react, so their saturation is unsure, and a real face may go on reacting."}, {"member": "Mo(CO)6", "note": "Perhaps lower in RPBE. In the model all sites are alike, and each fragment and top has the best place that was found, so on this face every site can act as the step's edge, and the terraces have no paths of their own. The precursor's carbon has no sink in the model's main runs, so any that stays shuts the face, and limits the growth by assumption. A lack of deposition by the precursor alone, or a window's upper end, is therefore no sign that it's stable. Near or below the simulated amounts of C* and O*, DFT's layers rebuild the face or react, so their saturation is unsure, and a real face may go on reacting."}, {"member": "Mo(N(CH3)2)4", "note": "No temperature can be given in RPBE. In the model all sites are alike, and each fragment and top has the best place that was found, so on this face every site can act as the step's edge, and the terraces have no paths of their own. The precursor's carbon has no sink in the model's main runs, so any that stays shuts the face, and limits the growth by assumption. A lack of deposition by the precursor alone, or a window's upper end, is therefore no sign that it's stable. In the other limit, if its carbon can also become graphite with no barrier, which may be too easy, the precursor alone first goes on depositing at 300 °C in rev-vdW-DF2. Near or below the simulated amounts of C*, DFT's layers rebuild the face or react, so their saturation is unsure, and a real face may go on reacting.", "rev-vdW-DF2": 573.0, "r²SCAN+rVV10": 573.0, "optB88-vdW": 573.0}, {"member": "Mo(PhEt)2", "note": "Perhaps lower in RPBE. In the model all sites are alike, and each fragment and top has the best place that was found, so on this face every site can act as the step's edge, and the terraces have no paths of their own. As the precursor lands, a ligand already lets go of much of its hold on the metal, so its binding includes that, and its first barriers aren't those of the whole molecule. Whether a search finds such a form is partly chance, and can make similar precursors' binding differ by over 2 eV. The precursor's carbon has no sink in the model's main runs, so any that stays shuts the face, and limits the growth by assumption. A lack of deposition by the precursor alone, or a window's upper end, is therefore no sign that it's stable. Near or below the simulated amounts of C*, DFT's layers rebuild the face or react, so their saturation is unsure, and a real face may go on reacting."}, {"member": "MoCp(CO)2(NO)", "note": "In the model all sites are alike, and each fragment and top has the best place that was found, so on this face every site can act as the step's edge, and the terraces have no paths of their own. The precursor's carbon has no sink in the model's main runs, so any that stays shuts the face, and limits the growth by assumption. A lack of deposition by the precursor alone, or a window's upper end, is therefore no sign that it's stable. In the other limit, if its carbon can also become graphite with no barrier, which may be too easy, the precursor alone first goes on depositing at 525 °C in rev-vdW-DF2. Near or below the simulated amounts of C*, N* and O*, DFT's layers rebuild the face or react, so their saturation is unsure, and a real face may go on reacting.", "rev-vdW-DF2": 798.0, "r²SCAN+rVV10": 873.0, "optB88-vdW": 798.0}, {"member": "MoH2Cp2", "note": "In the model all sites are alike, and each fragment and top has the best place that was found, so on this face every site can act as the step's edge, and the terraces have no paths of their own. As the precursor lands, a ligand already lets go of much of its hold on the metal, so its binding includes that, and its first barriers aren't those of the whole molecule. Whether a search finds such a form is partly chance, and can make similar precursors' binding differ by over 2 eV. The precursor's carbon has no sink in the model's main runs, so any that stays shuts the face, and limits the growth by assumption. A lack of deposition by the precursor alone, or a window's upper end, is therefore no sign that it's stable. In the other limit, if its carbon can also become graphite with no barrier, which may be too easy, the precursor alone first goes on depositing at 150 °C in rev-vdW-DF2.", "r²SCAN+rVV10": 473.0}, {"member": "MoO2(acac)2", "note": "In the model all sites are alike, and each fragment and top has the best place that was found, so on this face every site can act as the step's edge, and the terraces have no paths of their own. As the precursor lands, a ligand already lets go of much of its hold on the metal, so its binding includes that, and its first barriers aren't those of the whole molecule. Whether a search finds such a form is partly chance, and can make similar precursors' binding differ by over 2 eV. The precursor's carbon has no sink in the model's main runs, so any that stays shuts the face, and limits the growth by assumption. A lack of deposition by the precursor alone, or a window's upper end, is therefore no sign that it's stable. In the other limit, if its carbon can also become graphite with no barrier, which may be too easy, the precursor alone first goes on depositing at 500 °C in rev-vdW-DF2. Near or below the simulated amounts of C* and O*, DFT's layers rebuild the face or react, so their saturation is unsure, and a real face may go on reacting.", "rev-vdW-DF2": 773.0, "r²SCAN+rVV10": 823.0, "optB88-vdW": 773.0, "RPBE": 698.0}]}, {"quantity": "the width of the film's window of self-limited growth up to 400 °C, in K (25 for each temperature in it)", "methods_and_checks": ["Our own mean-field simulations of thermal ALD on one face of the film, every 25 °C from 50 to 650 °C, with rate constants from plane-wave DFT: rev-vdW-DF2's structures and vibrations, and each functional's single points. The model has only the film's own surface and buries free carbon only where a quantity says so, so it can miss the decomposition that ends a real window. It assumes that by-products never return, so that an uphill cycle can run, that a dose of Si or B limits itself, and that just one layer of a compound film can react in a cycle, and mixes freely. It also assumes that H and a co-reactant's own species don't crowd the precursor's, though in DFT's layers they do. Many windows rest on that, so a note gives rev-vdW-DF2's value with shared crowding where it differs. Each cycle has its own list of steps, whose choice can change a carbon-bearing precursor's growth hundreds of times, and decide whether there is any. A full layer can jam, since a step's products need their whole size in it, which can give a false lack of growth. Growth can be very sensitive to those sizes: making one residue 7% smaller cut one cycle's a hundredfold, and giving fragments that differ only in H their own sizes, in place of one, moved some onsets by over 200 K, in several functionals alike. Growth counts as the film's where it's near its composition, the precursor doesn't go on depositing with its residues, and no one foreign solid stays favoured, with over one atom a nm² of its foreign elements on the face, through all the doses (in unlimited growth, the precursor's) of the last cycle, or of most of the last ones where they swing. One usually is after some dose, so a real film may be impure. Growth doesn't count as self-limited where a longer dose of the precursor, or of a co-reactant with Al or Zn, was found to raise the deposit steeply, to several layers. All four functionals put every checked deposition from a halide, a carbonyl or RuO4 too far uphill, by about half of its enthalpy's mean size, so a lack of growth, or etching, may be false even where they agree. This model missed our pass mark against published processes (70% of each outcome right, and temperatures within 50 K, better than guessing their median and 75% in order). So did an earlier version, whose cases guided its changes. It ran at its own doses, on flat faces, and is fitted to no case, but wasn't built blind to any. Growth counted, self-limited or not, at any temperature that the paper tried, unless one foreign solid stayed favoured. The figures are rev-vdW-DF2's. Its new cases are too few for a pass. Of 6 processes that grew the metal, it grew it in 3, but all of those are just old cases with one more dose. In 6 that grew an oxide or a nitride, it grew no metal, but nothing else either. For 7 precursors, its temperatures of decomposition were a mean 219 K from the published ones (42% of the absolute temperature; +162 K with its sign), or 120 K (23%; +40 K) if their carbon can become graphite, against 85 K for guessing their median. Many of the published ones are only upper bounds, and one is disputed. On the old cases, which are no test of the changes, it grew the metal in 19 of the 24 that did (RPBE in 4, and rev-vdW-DF2 in 2 if every adsorbate crowds every other), and wrongly in 3 of the 11 that didn't. It was off by 78 K (16%; +58 K) in 18 lowest reported temperatures of growth, against 47 K for guessing, and by 267 K (50%; +255 K) in 8 of decomposition, or 126 K (24%; +37 K) with graphite, against 86 K. Temperatures outside 50 to 650 °C count as those ends, and without graphite 9 of the 15 precursors didn't decompose below 650 °C. Most of the processes that grew the metal burn the ligands of Ru, Rh or Ir, and none confirms the model's growth from a chloride, or of a silicide or an aluminide. The model also missed our pass mark on published processes for Co, Cu, Ni, Pt, W and four nitrides, with no silicide or aluminide among them. They were listed beforehand, but the model was then changed after runs on closely related cycles, and a few weren't calculated. In rev-vdW-DF2 it grew the metal in 13 of 15 that did (7 if every adsorbate crowds every other, and 4 in RPBE), though two of those were only a Cu precursor's own decomposition. The count stayed at 13 until more of nitrogen's steps were added, which made it 14, but that came after these results had been seen, so the gain is no test. It grew the metal in just 2 of 12 more that had been set aside as poorer tests. It grew a conducting nitride in 2 of 10 that did, and only from 450 °C. Of 28 that gave an oxide, another nitride or nothing, it wrongly grew the conductor in 11 (4 with that crowding), and nothing in 14. With O₂ or O₃ as the only co-reactant, all 12 processes of Co, Cu, Ni and W really gave oxides, but it gave the metal in 7. It was off by a mean 122 K (23% of the absolute temperature; +89 K with its sign) in 11 lowest reported temperatures of growth, most of all on the nitrides, against 79 K for guessing their median. In 11 temperatures of decomposition, many only bounds and none on Cu or Ni, it was off by 264 K (51%; +264 K), or 135 K (26%; +84 K) with graphite, against 66 K. Those figures count as 650 °C the 2 that didn't grow below that, and the 7 that didn't decompose (1 with graphite)."], "members": [{"member": "Mo((CH3)3CN)2(N(CH3)2)2", "note": "With shared crowding, 0 K. The precursor's own deposition leaves 0 K of rev-vdW-DF2's window if its carbon can also become graphite with no barrier. At 375 °C rev-vdW-DF2 favours solid MoC after Mo((CH3)3CN)2(N(CH3)2)2, by 0.27 eV an atom; and MoO2 after O3, by 1.68 eV an atom; and MoO2 after H2, by 0.40 eV an atom. The model keeps such atoms on top, for another dose to remove, so a real film may be less pure, or that solid. In the model all sites are alike, and each fragment and top has the best place that was found, so on this face every site can act as the step's edge, and the terraces have no paths of their own. The precursor's carbon has no sink in the model's main runs, so any that stays shuts the face, and limits the growth by assumption. A lack of deposition by the precursor alone, or a window's upper end, is therefore no sign that it's stable. In the other limit, if its carbon can also become graphite with no barrier, which may be too easy, the precursor alone first goes on depositing at 325 °C in rev-vdW-DF2. MoO3 leaves as fast as its vapour pressure in the model allows at 350 °C in RPBE. That rate is an upper bound, and the pressure can be several powers of ten off, so any etching, onset or end of growth there is unsure. Up to 400 °C the film is etched as MoO3 in only some functionals (350 °C in RPBE), so that may be their error. At 350 °C that gas's vapour pressure is about 1e-16 Pa in rev-vdW-DF2, 1e-20 Pa in r²SCAN+rVV10, 1e-17 Pa in optB88-vdW and 1e-5 Pa in RPBE. Near or below the simulated amounts of C* and O*, DFT's layers rebuild the face or react, so their saturation is unsure, and a real face may go on reacting.", "optB88-vdW": 50.0, "RPBE": 0.0}, {"member": "Mo(C6H6)2", "note": "With shared crowding, 0 K. The precursor's own deposition leaves 0 K of rev-vdW-DF2's window if its carbon can also become graphite with no barrier. At 375 °C rev-vdW-DF2 favours solid C after Mo(C6H6)2, by 0.42 eV an atom; and MoO2 after O3, by 1.68 eV an atom; and MoO2 after H2, by 0.40 eV an atom. The model keeps such atoms on top, for another dose to remove, so a real film may be less pure, or that solid. In the model all sites are alike, and each fragment and top has the best place that was found, so on this face every site can act as the step's edge, and the terraces have no paths of their own. As the precursor lands, a ligand already lets go of much of its hold on the metal, so its binding includes that, and its first barriers aren't those of the whole molecule. Whether a search finds such a form is partly chance, and can make similar precursors' binding differ by over 2 eV. The precursor's carbon has no sink in the model's main runs, so any that stays shuts the face, and limits the growth by assumption. A lack of deposition by the precursor alone, or a window's upper end, is therefore no sign that it's stable. In the other limit, if its carbon can also become graphite with no barrier, which may be too easy, the precursor alone first goes on depositing at 150 °C in rev-vdW-DF2. MoO3 leaves as fast as its vapour pressure in the model allows at 300 to 350 °C in RPBE. That rate is an upper bound, and the pressure can be several powers of ten off, so any etching, onset or end of growth there is unsure. Near or below the simulated amounts of C* and O*, DFT's layers rebuild the face or react, so their saturation is unsure, and a real face may go on reacting.", "optB88-vdW": 50.0}, {"member": "Mo(CH2CHCH2)Cp(CO)2", "note": "With shared crowding, 0 K. At 350 °C rev-vdW-DF2 favours solid C after Mo(CH2CHCH2)Cp(CO)2, by 0.58 eV an atom; and MoO2 after O3, by 1.69 eV an atom; and MoO2 after H2, by 0.41 eV an atom. The model keeps such atoms on top, for another dose to remove, so a real film may be less pure, or that solid. In the model all sites are alike, and each fragment and top has the best place that was found, so on this face every site can act as the step's edge, and the terraces have no paths of their own. As the precursor lands, a ligand already lets go of much of its hold on the metal, so its binding includes that, and its first barriers aren't those of the whole molecule. Whether a search finds such a form is partly chance, and can make similar precursors' binding differ by over 2 eV. The precursor's carbon has no sink in the model's main runs, so any that stays shuts the face, and limits the growth by assumption. A lack of deposition by the precursor alone, or a window's upper end, is therefore no sign that it's stable. In the other limit, if its carbon can also become graphite with no barrier, which may be too easy, the precursor alone first goes on depositing at 150 °C in rev-vdW-DF2. MoO3 leaves as fast as its vapour pressure in the model allows at 300 to 375 °C in RPBE. That rate is an upper bound, and the pressure can be several powers of ten off, so any etching, onset or end of growth there is unsure. At 125 to 150 °C in r²SCAN+rVV10 the cycles don't settle, but swing, and their mean is given. Such swings need the model's uniform layer, and may not be real. Up to 400 °C the film is etched as MoO3 in only some functionals (350 to 400 °C in RPBE), so that may be their error. At 350 °C that gas's vapour pressure is about 1e-16 Pa in rev-vdW-DF2, 1e-20 Pa in r²SCAN+rVV10, 1e-17 Pa in optB88-vdW and 1e-5 Pa in RPBE. Near or below the simulated amounts of C* and O*, DFT's layers rebuild the face or react, so their saturation is unsure, and a real face may go on reacting.", "rev-vdW-DF2": 125.0, "optB88-vdW": 125.0}, {"member": "Mo(CO)6", "note": "In the model all sites are alike, and each fragment and top has the best place that was found, so on this face every site can act as the step's edge, and the terraces have no paths of their own. The precursor's carbon has no sink in the model's main runs, so any that stays shuts the face, and limits the growth by assumption. A lack of deposition by the precursor alone, or a window's upper end, is therefore no sign that it's stable. MoO3 leaves as fast as its vapour pressure in the model allows at 300 to 375 °C in RPBE. That rate is an upper bound, and the pressure can be several powers of ten off, so any etching, onset or end of growth there is unsure. Near or below the simulated amounts of C* and O*, DFT's layers rebuild the face or react, so their saturation is unsure, and a real face may go on reacting.", "rev-vdW-DF2": 0.0, "r²SCAN+rVV10": 0.0, "optB88-vdW": 0.0, "RPBE": 0.0}, {"member": "Mo(N(CH3)2)4", "note": "With shared crowding, 0 K. The precursor's own deposition leaves 0 K of rev-vdW-DF2's window if its carbon can also become graphite with no barrier. At 375 °C rev-vdW-DF2 favours solid MoC after Mo(N(CH3)2)4, by 0.31 eV an atom; and MoO2 after O3, by 1.68 eV an atom; and MoO2 after H2, by 0.40 eV an atom. The model keeps such atoms on top, for another dose to remove, so a real film may be less pure, or that solid. In the model all sites are alike, and each fragment and top has the best place that was found, so on this face every site can act as the step's edge, and the terraces have no paths of their own. The precursor's carbon has no sink in the model's main runs, so any that stays shuts the face, and limits the growth by assumption. A lack of deposition by the precursor alone, or a window's upper end, is therefore no sign that it's stable. In the other limit, if its carbon can also become graphite with no barrier, which may be too easy, the precursor alone first goes on depositing at 300 °C in rev-vdW-DF2. MoO3 leaves as fast as its vapour pressure in the model allows at 350 °C in RPBE. That rate is an upper bound, and the pressure can be several powers of ten off, so any etching, onset or end of growth there is unsure. Up to 400 °C the film is etched as MoO3 in only some functionals (350 °C in RPBE), so that may be their error. At 350 °C that gas's vapour pressure is about 1e-16 Pa in rev-vdW-DF2, 1e-20 Pa in r²SCAN+rVV10, 1e-17 Pa in optB88-vdW and 1e-5 Pa in RPBE. Near or below the simulated amounts of C* and O*, DFT's layers rebuild the face or react, so their saturation is unsure, and a real face may go on reacting.", "optB88-vdW": 50.0, "RPBE": 0.0}, {"member": "Mo(PhEt)2", "note": "With shared crowding, 0 K. The precursor's own deposition leaves 0 K of rev-vdW-DF2's window if its carbon can also become graphite with no barrier. At 375 °C rev-vdW-DF2 favours solid MoC after Mo(PhEt)2, by 0.30 eV an atom; and MoO2 after O3, by 1.68 eV an atom; and MoO2 after H2, by 0.40 eV an atom. The model keeps such atoms on top, for another dose to remove, so a real film may be less pure, or that solid. In the model all sites are alike, and each fragment and top has the best place that was found, so on this face every site can act as the step's edge, and the terraces have no paths of their own. As the precursor lands, a ligand already lets go of much of its hold on the metal, so its binding includes that, and its first barriers aren't those of the whole molecule. Whether a search finds such a form is partly chance, and can make similar precursors' binding differ by over 2 eV. The precursor's carbon has no sink in the model's main runs, so any that stays shuts the face, and limits the growth by assumption. A lack of deposition by the precursor alone, or a window's upper end, is therefore no sign that it's stable. MoO3 leaves as fast as its vapour pressure in the model allows at 300 to 375 °C in RPBE. That rate is an upper bound, and the pressure can be several powers of ten off, so any etching, onset or end of growth there is unsure. Near or below the simulated amounts of C* and O*, DFT's layers rebuild the face or react, so their saturation is unsure, and a real face may go on reacting.", "optB88-vdW": 0.0, "RPBE": 0.0}, {"member": "MoCp(CO)2(NO)", "note": "With shared crowding, 0 K. At 350 °C rev-vdW-DF2 favours solid C after MoCp(CO)2(NO), by 0.80 eV an atom; and MoO2 after O3, by 1.69 eV an atom; and MoO2 after H2, by 0.41 eV an atom. The model keeps such atoms on top, for another dose to remove, so a real film may be less pure, or that solid. In the model all sites are alike, and each fragment and top has the best place that was found, so on this face every site can act as the step's edge, and the terraces have no paths of their own. The precursor's carbon has no sink in the model's main runs, so any that stays shuts the face, and limits the growth by assumption. A lack of deposition by the precursor alone, or a window's upper end, is therefore no sign that it's stable. In the other limit, if its carbon can also become graphite with no barrier, which may be too easy, the precursor alone first goes on depositing at 525 °C in rev-vdW-DF2. MoO3 leaves as fast as its vapour pressure in the model allows at 325 to 375 °C in RPBE. That rate is an upper bound, and the pressure can be several powers of ten off, so any etching, onset or end of growth there is unsure. Such swings need the model's uniform layer, and may not be real. Up to 400 °C the film is etched as MoO3 in only some functionals (350 °C in RPBE), so that may be their error. At 350 °C that gas's vapour pressure is about 1e-16 Pa in rev-vdW-DF2, 1e-20 Pa in r²SCAN+rVV10, 1e-17 Pa in optB88-vdW and 1e-5 Pa in RPBE. Near or below the simulated amounts of C*, N* and O*, DFT's layers rebuild the face or react, so their saturation is unsure, and a real face may go on reacting.", "rev-vdW-DF2": 125.0, "r²SCAN+rVV10": 50.0}, {"member": "MoH2Cp2", "note": "With shared crowding, 0 K. The precursor's own deposition leaves 0 K of rev-vdW-DF2's window if its carbon can also become graphite with no barrier. At 350 °C rev-vdW-DF2 favours solid C after MoH2Cp2, by 0.66 eV an atom; and MoO2 after O3, by 1.69 eV an atom; and MoO2 after H2, by 0.41 eV an atom. The model keeps such atoms on top, for another dose to remove, so a real film may be less pure, or that solid. In the model all sites are alike, and each fragment and top has the best place that was found, so on this face every site can act as the step's edge, and the terraces have no paths of their own. As the precursor lands, a ligand already lets go of much of its hold on the metal, so its binding includes that, and its first barriers aren't those of the whole molecule. Whether a search finds such a form is partly chance, and can make similar precursors' binding differ by over 2 eV. The precursor's carbon has no sink in the model's main runs, so any that stays shuts the face, and limits the growth by assumption. A lack of deposition by the precursor alone, or a window's upper end, is therefore no sign that it's stable. In the other limit, if its carbon can also become graphite with no barrier, which may be too easy, the precursor alone first goes on depositing at 150 °C in rev-vdW-DF2. MoO3 leaves as fast as its vapour pressure in the model allows at 300 to 375 °C in RPBE. That rate is an upper bound, and the pressure can be several powers of ten off, so any etching, onset or end of growth there is unsure. Such swings need the model's uniform layer, and may not be real. Up to 400 °C the film is etched as MoO3 in only some functionals (350 to 400 °C in RPBE), so that may be their error. At 350 °C that gas's vapour pressure is about 1e-16 Pa in rev-vdW-DF2, 1e-20 Pa in r²SCAN+rVV10, 1e-17 Pa in optB88-vdW and 1e-5 Pa in RPBE. Near or below the simulated amounts of O*, DFT's layers rebuild the face or react, so their saturation is unsure, and a real face may go on reacting.", "rev-vdW-DF2": 150.0, "optB88-vdW": 125.0}, {"member": "MoO2(acac)2", "note": "In the model all sites are alike, and each fragment and top has the best place that was found, so on this face every site can act as the step's edge, and the terraces have no paths of their own. As the precursor lands, a ligand already lets go of much of its hold on the metal, so its binding includes that, and its first barriers aren't those of the whole molecule. Whether a search finds such a form is partly chance, and can make similar precursors' binding differ by over 2 eV. The precursor's carbon has no sink in the model's main runs, so any that stays shuts the face, and limits the growth by assumption. A lack of deposition by the precursor alone, or a window's upper end, is therefore no sign that it's stable. In the other limit, if its carbon can also become graphite with no barrier, which may be too easy, the precursor alone first goes on depositing at 500 °C in rev-vdW-DF2. Near or below the simulated amounts of C* and O*, DFT's layers rebuild the face or react, so their saturation is unsure, and a real face may go on reacting.", "rev-vdW-DF2": 0.0, "r²SCAN+rVV10": 0.0, "optB88-vdW": 0.0, "RPBE": 0.0}]}]}